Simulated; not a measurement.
{"formula": "CaMg3Ni2", "space_group": "P6/mmm", "property": "orbital make-up of the electronic states", "method": {"name": "r²SCAN, with Löwdin's projections of the states", "program": "our DFT code", "known_error": "In our tests on 61 crystals, our DFT code and VASP agreed within 0.05 eV on a centre and 1 point on a share nine times in ten, but another choice of orbitals often changes a share by 10 to 60% of itself, and typically moves a centre by 0.1 eV, or by 0.3 for an early metal's d and 0.7 for a metal's p."}, "notes": ["Our DFT code projects the states on free atoms' orbitals, made orthogonal by Löwdin's method, and our own script averages over energy, so counts and shares are approximate.", "A shell's centre is the mean energy of the middle 80% of its filled states, over all its element's atoms, and its marks are the means around their 10% and 90% points. Its count includes its share of the bonds, so a formally empty shell has one too.", "Energies are from the Fermi level, and states are counted down to −12 eV. A shell may have gaps between its marks, so its centre is a mean and needn't be a level. Weight in a distant band can pull a mark far out, and the centre too.", "Densities of states are of both spins, and are converged to about 5%, except beside narrow peaks and in dips. Those at the Fermi level are averaged over about 0.1 eV, so beside a steep edge they take in its tail.", "The empty d shell of Ca is projected on for the shares, and not for the counts.", "The d shell of Ca is wide enough to take in part of the neighbours' states, so its weight at the Fermi level can be too high."], "caution": "Some of these results are doubtful; see the notes after them.", "values": {"filled_shells": {"Ni 3d": {"electrons_per_atom": 9.2, "centre_eV": -1.41, "lower_mark_eV": -2.1, "upper_mark_eV": -0.8}}, "states_at_the_fermi_level_per_eV_per_atom": 0.58, "mean_states_per_eV_per_atom_in_ranges_from_the_fermi_level": {"−1.5 to 0 eV": 1.38, "−0.3 to 0 eV": 0.53, "0 to 0.3 eV": 0.6, "0 to 1.5 eV": 0.52}, "shares_at_the_fermi_level_percent": {"Ni 3d": 32, "Ca 3d": 14, "the rest": 55}, "states_at_the_fermi_level_per_eV_per_atom_of_its_element": {"Ca 3d": 0.48, "Ni 3d": 0.55}}, "structure": {"cell": {"a": 9.652, "c": 4.311}, "sites": [["Ca", "1a", 0, 0, 0], ["Ca", "2d", "1/3", "2/3", 0.5], ["Mg", "3f", 0.5, 0, 0], ["Mg", "6k", 0.2937, 0, 0.5], ["Ni", "6l", 0.1755, 0.351, 0]], "relaxed_in": "r²SCAN", "starting_structure": "a guess, made by putting other elements into another crystal's structure, and relaxing or resizing it with learned potentials"}, "ground_state": {"method": "r²SCAN", "program": "our DFT code", "energy_above_hull_meV_per_atom": 104, "magnetic_order": "none"}, "notes_on_the_results": {"notes": ["Within 1.5 eV of the Fermi level the density of states, per eV and atom and averaged over about 0.1 eV, is highest (3.16) at −1.15 eV. It stays above half of that from −1.98 to −0.93 eV, which reaches beyond those 1.5 eV. Within 1.5 eV of the Fermi level it is lowest (0.45) at +1.10 eV.", "The rest of the states lies in shells that aren't named, such as most elements' outer s, or in no orbital, as between the atoms. At the Fermi level it is so large that the named shells are a poor description. Most metals' empty p shells aren't projected on, so their neighbours' counts and shares take in part of that weight."]}, "run_times": {"this_property": ["Our DFT code, r²SCAN single point with density of states, 2 runs (18 atoms, 200 k-points, 960-point k-mesh for the density of states): 44 to 45 s each on 16 vCPUs (Intel Xeon).", "Of these, the runs added for the analysis of the shells (methods run: r²SCAN) used 12 vCPU-minutes.", "Of these, the runs added for the analysis of the Fermi level (methods run: r²SCAN) used 12 vCPU-minutes.", "A calculation may also rest on runs that weren't added for it."]}}